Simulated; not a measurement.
{"material": "P-3m1 Ag₂BaS₂(10-11) on Pm-3m SrZrO₃(100)", "family": "junctions of semiconductors and insulators", "design": {"substrate": "SrZrO3 Pm-3m", "film": "Ag2BaS2", "fit": 1}, "method": "One abrupt interface between two stoichiometric slabs in vacuum, at 0 K, with the film strained to the substrate. Indices are on the axes of each space group's standard setting. Each crystal was relaxed beforehand in r²SCAN+rVV10 in VASP. The learned potential PET-MAD ranked its faces and endings, and with D3 chose the arrangement, and but for magnetic metals and some other magnets set the film's thinning and inner displacements and each slab's far face, which DFT holds as they are. r²SCAN+rVV10 in our DFT code (PAW, 480 eV, dipole correction) relaxed up to 6 Å on each side of the interface, and the same atoms of each slab alone, for up to three pairs of endings. The values are those of the pair with the highest work of separation less the cost of its two cuts, which is the potential's less what the bare slabs gain in DFT. Band edges are those of the unstrained bulk crystals in HSE06, plus any spin–orbit shift from r²SCAN in VASP, lined up by the atoms' potentials in each slab's middle, and followed to the interface along any field there.", "check_against_measurements": {"summary": "The valence offsets were compared with published measurements on 103 pairs, whatever face was measured, and the conduction offsets on 40, many of them derived from measured gaps. They were 0.91 and 0.93 eV off (root mean square). Half of the valence offsets were within 0.38 eV, but 19 missed by over 1 eV, and the worst by 3.9 eV. Sorted afterwards, those with a face that is said to be made neutral by a partly filled plane, or with a warning of a field, did no better than predicting no change, and those with a gap of over 6 eV were about 1.2 eV off. The work and the dipole are unchecked. About a fifth of the library was added after this comparison: most of its magnets, ordered alloys and semimetals, every crystal of over 24 atoms, and those with Pr, Nd or a noble gas.", "properties": {"valence offset": {"bar": "missed, with a mean error in a change of 0.92 eV, against a bar of 0.35 and 1.76 for predicting no change", "least_change_taken_as_resolved": "0.95 eV"}, "conduction offset": {"bar": "missed, with a mean error in a change of 0.70 eV, against a bar of 0.35 and 1.42 for predicting no change", "least_change_taken_as_resolved": "0.95 eV"}}}, "warnings": ["Nothing tests how far the two crystals would react in time, or whether this interface could be grown. Other faces, endings or oxygen contents can give very different values."], "substrate": {"formula": "SrZrO3", "space_group": "Pm-3m", "lattice_lengths_A": [4.14, 4.14, 4.14], "face": "(100)", "cells_in_the_ending": 1, "outer_planes_before_relaxing": "ZrO₂, SrO at 2.1 Å", "on_the_relaxed_bare_face": "each element's outermost atom lies at a depth of 0.0 Å for O, 0.4 Å for Zr and 2.2 Å for Sr", "hse06_gap_eV": 4.85, "r2scan_rvv10_gap_without_spin_orbit_coupling_eV": 3.9, "spin_orbit_coupling_included": true, "bare_ionisation_energy_eV": 6.04, "bare_electron_affinity_eV": 1.19}, "film": {"formula": "Ag2BaS2", "space_group": "P-3m1", "lattice_lengths_A": [4.353, 4.353, 7.203], "face": "(10-11)", "cells_in_the_ending": 1, "outer_planes_before_relaxing": "Ag, BaS at 0.8 Å, S at 1.2 Å, Ag at 1.9 Å", "on_the_relaxed_bare_face": "each element's outermost atom lies at a depth of 0.0 Å for S, 0.2 Å for Ag and 0.3 Å for Ba", "note": "The lattice lengths are the unstrained crystal's, and the bare levels the strained film's.", "hse06_gap_eV": 1.99, "r2scan_rvv10_gap_without_spin_orbit_coupling_eV": 1.36, "spin_orbit_coupling_included": true, "bare_ionisation_energy_eV": 4.89, "bare_electron_affinity_eV": 2.91}, "fit": "2 cells of Ag₂BaS₂(10-11) on 4 of SrZrO₃(100), with [1-210] along [010], in 68.6 Å² and 170 atoms; the film is strained by +1.8% and −4.9% in the plane and +0.7% along its normal", "values": {"valence_offset_eV": 1.7, "conduction_offset_eV": -1.17, "work_of_separation_J_per_m2": 1.33, "shortest_distance_across_A": 2.64, "interface_dipole_eV": 0.55, "alignment": "straddling (type I), with the lower conduction edge in Ag₂BaS₂ and the higher valence edge in Ag₂BaS₂"}, "standard_errors": {}, "definitions": {"valence_offset_eV": "The film's valence edge less the substrate's.", "conduction_offset_eV": "The film's conduction edge less the substrate's.", "work_of_separation_J_per_m2": "The energy to part the interface into two relaxed slabs, with the film still strained.", "shortest_distance_across_A": "The shortest distance between an atom of the substrate and one of the film.", "interface_dipole_eV": "How far joining raises the film's levels against the substrate's, from where a common vacuum level puts them."}, "search": ["the learned potential PET-MAD, with D3's dispersion, relaxed 32 placings of 2 pairs of endings, and has a work of separation of 1.38 J/m² for this one", "SrZrO₃ ends, before relaxing and in one cell of its face, in ZrO₂, SrO at 2.1 Å", "Ag₂BaS₂ ends, before relaxing and in one cell of its face, in Ag, BaS at 0.8 Å, S at 1.2 Å, Ag at 1.9 Å"], "other_endings": ["in the same DFT with SrZrO₃ ending in SrO, ZrO₂ at 2.1 Å, which ranks 0.28 J/m² behind: valence offset +1.81 eV, conduction offset −1.06 eV, dipole +1.40 eV and work of separation 1.04 J/m², with a bare ionisation energy of 5.30 eV for SrZrO₃ and Ag–O nearest across (its joined cell's furthest atom, of Ag, moved 0.51 Å)"], "bonding": "shortest distance across 2.64 Å (Ba–O, the film's atom first); contacts within 1.17 times their covalent radii and 0.7 Å of both atoms' shortest: Ba–O 11.7 per nm² at 2.64–3.03 Å, S–Zr 5.8 per nm² at 2.69–2.78 Å", "structure": {"cell_A": [[4.14, 0.0, 0.0], [0.0, 16.559, 0.0], [0.0, 0.0, 56.0]], "symbols": "Sr O Zr O O Sr O Zr O O Sr O Zr O O Sr O Zr O O Sr O Zr O O Sr O Zr O O Sr O Zr O O Sr O Zr O O Sr O Zr O O Sr O Zr O O Sr O Zr O O Sr O Zr O O Sr O Zr O O Sr O Zr O O Sr O Zr O O Sr O Zr O O Sr O Zr O O Sr O Zr O O Sr O Zr O O Sr O Zr O O Ag S Ba S Ag Ag S Ba S Ag Ag S Ba S Ag Ag S Ba S Ag Ag S Ba S Ag Ag S Ba S Ag Ag S Ba S Ag Ag S Ba S Ag Ag S Ba S Ag Ag S Ba S Ag Ag S Ba S Ag Ag S Ba S Ag Ag S Ba S Ag Ag S Ba S Ag", "substrate_atoms": 100, "positions_from_the_learned_potential_A": [[0.01, 0.01, 7.33], [2.05, 2.05, 7.02], [2.07, 2.07, 9.04], [4.14, 2.06, 9.1], [2.07, 16.56, 9.1], [4.14, 16.56, 11.24], [2.07, 2.07, 11.18], [2.07, 2.07, 13.23], [0.0, 2.07, 13.23], [2.07, 0.0, 13.23], [0.0, 0.0, 15.3], [2.07, 2.07, 15.3], [2.07, 2.07, 17.37], [0.0, 2.07, 17.37], [2.07, 0.0, 17.37], [0.0, 0.0, 19.44], [2.07, 2.07, 19.44], [2.05, 2.04, 21.51], [4.12, 2.14, 21.53], [2.09, 16.56, 21.24], [4.06, 0.02, 23.65], [1.98, 1.69, 23.58], [1.97, 2.1, 25.57], [4.04, 1.98, 25.5], [1.95, 16.55, 25.92], [0.01, 4.15, 7.33], [2.05, 6.19, 7.02], [2.07, 6.21, 9.04], [4.14, 6.2, 9.1], [2.07, 4.14, 9.1], [4.14, 4.14, 11.24], [2.07, 6.21, 11.18], [2.07, 6.21, 13.23], [0.0, 6.21, 13.23], [2.07, 4.14, 13.23], [0.0, 4.14, 15.3], [2.07, 6.21, 15.3], [2.07, 6.21, 17.37], [0.0, 6.21, 17.37], [2.07, 4.14, 17.37], [0.0, 4.14, 19.44], [2.07, 6.21, 19.44], [2.09, 6.23, 21.5], [0.02, 6.09, 21.49], [2.07, 4.13, 21.73], [0.0, 4.11, 23.47], [2.18, 6.62, 23.54], [2.19, 6.18, 25.5], [0.12, 6.29, 25.41], [2.07, 4.13, 25.09], [0.01, 8.29, 7.33], [2.05, 10.33, 7.02], [2.07, 10.35, 9.04], [4.14, 10.34, 9.1], [2.07, 8.28, 9.1], [4.14, 8.28, 11.24], [2.07, 10.35, 11.18], [2.07, 10.35, 13.23], [0.0, 10.35, 13.23], [2.07, 8.28, 13.23], [0.0, 8.28, 15.3], [2.07, 10.35, 15.3], [2.07, 10.35, 17.37], [0.0, 10.35, 17.37], [2.07, 8.28, 17.37], [0.0, 8.28, 19.44], [2.07, 10.35, 19.44], [2.09, 10.32, 21.51], [0.02, 10.42, 21.53], [2.05, 8.28, 21.25], [0.08, 8.29, 23.64], [2.16, 9.97, 23.58], [2.17, 10.38, 25.57], [0.1, 10.25, 25.51], [2.2, 8.27, 25.92], [0.01, 12.43, 7.33], [2.05, 14.47, 7.02], [2.07, 14.49, 9.04], [4.14, 14.48, 9.1], [2.07, 12.42, 9.1], [4.14, 12.42, 11.24], [2.07, 14.49, 11.18], [2.07, 14.49, 13.23], [0.0, 14.49, 13.23], [2.07, 12.42, 13.23], [0.0, 12.42, 15.3], [2.07, 14.49, 15.3], [2.07, 14.49, 17.37], [0.0, 14.49, 17.37], [2.07, 12.42, 17.37], [0.0, 12.42, 19.44], [2.07, 14.49, 19.44], [2.05, 14.51, 21.5], [4.12, 14.37, 21.48], [2.07, 12.41, 21.73], [4.13, 12.4, 23.47], [1.97, 14.9, 23.54], [1.95, 14.46, 25.5], [4.02, 14.57, 25.41], [2.07, 12.41, 25.09], [1.03, 6.07, 48.78], [3.1, 4.7, 48.98], [1.03, 2.53, 48.63], [3.1, 0.29, 48.26], [3.1, 7.33, 47.31], [3.09, 4.46, 46.37], [1.03, 3.05, 45.5], [3.1, 0.8, 45.15], [3.1, 6.76, 44.85], [1.03, 5.35, 44.16], [1.03, 2.56, 42.8], [3.1, 1.17, 42.05], [3.1, 7.2, 41.8], [1.03, 4.95, 41.55], [3.1, 3.57, 40.8], [3.1, 0.78, 39.43], [3.1, 7.67, 38.69], [1.03, 5.42, 38.44], [3.1, 3.17, 38.18], [1.03, 1.79, 37.44], [3.1, 7.28, 36.07], [1.03, 5.89, 35.33], [3.1, 3.64, 35.08], [1.03, 1.39, 34.82], [1.03, 8.29, 34.08], [1.03, 5.5, 32.71], [3.15, 4.03, 32.11], [1.08, 1.75, 31.63], [0.93, 7.82, 31.4], [3.01, 6.62, 30.64], [2.72, 3.94, 29.76], [1.69, 2.21, 28.34], [0.27, 8.24, 27.73], [2.44, 5.89, 28.16], [0.33, 4.3, 27.65], [3.1, 14.35, 48.78], [1.03, 12.98, 48.98], [3.1, 10.81, 48.63], [1.03, 8.57, 48.26], [1.03, 15.61, 47.31], [1.02, 12.74, 46.37], [3.1, 11.33, 45.5], [1.03, 9.08, 45.15], [1.03, 15.04, 44.85], [3.1, 13.63, 44.16], [3.1, 10.84, 42.8], [1.03, 9.45, 42.05], [1.03, 15.48, 41.8], [3.1, 13.23, 41.55], [1.03, 11.85, 40.8], [1.03, 9.06, 39.43], [1.03, 15.95, 38.69], [3.1, 13.7, 38.44], [1.03, 11.45, 38.18], [3.1, 10.07, 37.44], [1.03, 15.56, 36.07], [3.1, 14.17, 35.33], [1.03, 11.92, 35.08], [3.1, 9.67, 34.82], [3.1, 0.01, 34.08], [3.1, 13.78, 32.71], [0.98, 12.3, 32.11], [3.04, 10.03, 31.63], [3.21, 16.1, 31.4], [1.13, 14.9, 30.65], [1.39, 12.21, 29.76], [2.45, 10.5, 28.34], [3.87, 16.52, 27.73], [1.7, 14.17, 28.16], [3.8, 12.59, 27.63]], "relaxed_positions_A": [[0.01, 0.01, 7.33], [2.05, 2.05, 7.02], [2.07, 2.07, 9.04], [4.14, 2.06, 9.1], [2.07, 16.56, 9.1], [4.14, 16.56, 11.24], [2.07, 2.07, 11.18], [2.07, 2.07, 13.23], [0.0, 2.07, 13.23], [2.07, 0.0, 13.23], [0.0, 0.0, 15.3], [2.07, 2.07, 15.3], [2.07, 2.07, 17.37], [0.0, 2.07, 17.37], [2.07, 0.0, 17.37], [0.0, 0.0, 19.44], [2.07, 2.07, 19.44], [2.05, 2.04, 21.51], [4.12, 2.14, 21.52], [2.1, 16.56, 21.26], [4.05, 0.01, 23.65], [1.97, 1.7, 23.58], [1.97, 2.1, 25.57], [4.03, 1.98, 25.5], [1.94, 16.55, 25.92], [0.01, 4.15, 7.33], [2.05, 6.19, 7.02], [2.07, 6.21, 9.04], [4.14, 6.2, 9.1], [2.07, 4.14, 9.1], [4.14, 4.14, 11.24], [2.07, 6.21, 11.18], [2.07, 6.21, 13.23], [0.0, 6.21, 13.23], [2.07, 4.14, 13.23], [0.0, 4.14, 15.3], [2.07, 6.21, 15.3], [2.07, 6.21, 17.37], [0.0, 6.21, 17.37], [2.07, 4.14, 17.37], [0.0, 4.14, 19.44], [2.07, 6.21, 19.44], [2.09, 6.23, 21.5], [0.02, 6.1, 21.49], [2.07, 4.13, 21.73], [0.01, 4.11, 23.48], [2.19, 6.61, 23.54], [2.2, 6.18, 25.51], [0.13, 6.29, 25.42], [2.07, 4.13, 25.11], [0.01, 8.29, 7.33], [2.05, 10.33, 7.02], [2.07, 10.35, 9.04], [4.14, 10.34, 9.1], [2.07, 8.28, 9.1], [4.14, 8.28, 11.24], [2.07, 10.35, 11.18], [2.07, 10.35, 13.23], [0.0, 10.35, 13.23], [2.07, 8.28, 13.23], [0.0, 8.28, 15.3], [2.07, 10.35, 15.3], [2.07, 10.35, 17.37], [0.0, 10.35, 17.37], [2.07, 8.28, 17.37], [0.0, 8.28, 19.44], [2.07, 10.35, 19.44], [2.09, 10.32, 21.51], [0.02, 10.42, 21.52], [2.04, 8.28, 21.26], [0.09, 8.29, 23.65], [2.17, 9.98, 23.58], [2.17, 10.38, 25.57], [0.11, 10.26, 25.5], [2.19, 8.27, 25.92], [0.01, 12.43, 7.33], [2.05, 14.47, 7.02], [2.07, 14.49, 9.04], [4.14, 14.48, 9.1], [2.07, 12.42, 9.1], [4.14, 12.42, 11.24], [2.07, 14.49, 11.18], [2.07, 14.49, 13.23], [0.0, 14.49, 13.23], [2.07, 12.42, 13.23], [0.0, 12.42, 15.3], [2.07, 14.49, 15.3], [2.07, 14.49, 17.37], [0.0, 14.49, 17.37], [2.07, 12.42, 17.37], [0.0, 12.42, 19.44], [2.07, 14.49, 19.44], [2.05, 14.51, 21.5], [4.12, 14.38, 21.49], [2.07, 12.41, 21.73], [4.13, 12.39, 23.48], [1.95, 14.89, 23.54], [1.94, 14.45, 25.51], [4.01, 14.57, 25.42], [2.07, 12.41, 25.11], [1.03, 6.1, 48.8], [3.1, 4.73, 49.0], [1.03, 2.56, 48.65], [3.1, 0.31, 48.28], [3.1, 7.35, 47.33], [3.1, 4.49, 46.39], [1.03, 3.08, 45.52], [3.1, 0.82, 45.17], [3.1, 6.79, 44.86], [1.03, 5.38, 44.18], [1.03, 2.59, 42.81], [3.1, 1.2, 42.07], [3.1, 7.23, 41.82], [1.03, 4.98, 41.56], [3.1, 3.6, 40.82], [3.1, 0.81, 39.45], [3.1, 7.7, 38.7], [1.03, 5.45, 38.45], [3.1, 3.2, 38.2], [1.03, 1.82, 37.46], [3.1, 7.3, 36.09], [1.03, 5.92, 35.34], [3.1, 3.67, 35.09], [1.03, 1.42, 34.84], [1.03, 8.32, 34.09], [1.03, 5.52, 32.73], [3.14, 4.05, 32.12], [1.07, 1.75, 31.65], [0.95, 7.82, 31.4], [3.03, 6.55, 30.72], [2.74, 3.89, 29.76], [1.65, 2.23, 28.33], [0.29, 8.23, 27.74], [2.48, 5.9, 28.17], [0.37, 4.35, 27.72], [3.1, 14.38, 48.8], [1.03, 13.01, 49.0], [3.1, 10.83, 48.65], [1.03, 8.59, 48.28], [1.03, 15.63, 47.33], [1.03, 12.77, 46.39], [3.1, 11.36, 45.52], [1.03, 9.1, 45.17], [1.03, 15.07, 44.86], [3.1, 13.66, 44.18], [3.1, 10.86, 42.81], [1.03, 9.48, 42.07], [1.03, 15.51, 41.82], [3.1, 13.26, 41.56], [1.03, 11.88, 40.82], [1.03, 9.09, 39.45], [1.03, 15.98, 38.7], [3.1, 13.73, 38.45], [1.03, 11.48, 38.2], [3.1, 10.1, 37.46], [1.03, 15.58, 36.09], [3.1, 14.2, 35.34], [1.03, 11.95, 35.09], [3.1, 9.7, 34.84], [3.1, 0.04, 34.09], [3.1, 13.8, 32.73], [0.99, 12.33, 32.12], [3.06, 10.03, 31.65], [3.19, 16.1, 31.4], [1.1, 14.83, 30.72], [1.39, 12.17, 29.76], [2.49, 10.51, 28.33], [3.84, 16.51, 27.75], [1.66, 14.18, 28.17], [3.77, 12.63, 27.72]], "largest_force_eV_per_A": 0.018}, "run_times": ["structure search with the learned potential PET-MAD and D3 (170 atoms): 346 s on 16 vCPUs (Intel Xeon).", "r²SCAN+rVV10 potentials and edges of a bulk crystal in our DFT code, 2 runs (5 atoms): 4 to 6 s each on 16 vCPUs (AMD EPYC).", "HSE06 band edges of a bulk crystal in our DFT code, 2 runs (5 atoms): 7 s each on 16 vCPUs (AMD EPYC).", "r²SCAN+rVV10 relaxation of a slab in our DFT code, 5 runs (70 to 170 atoms): 121 to 1,432 s each on 16 vCPUs (Intel Xeon).", "r²SCAN+rVV10 single point of a slab in our DFT code, 5 runs (70 to 170 atoms): 107 to 491 s each on 16 vCPUs (Intel Xeon)."]}